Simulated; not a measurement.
{"formula": "Sr2ScO3I", "space_group": "P4/nmm", "property": "effective masses", "method": {"name": "r²SCAN+rVV10 without spin–orbit coupling or phonons, as the bare bands' conductivity masses, averaged over each edge's carriers at 300 K", "program": "The DFT code and BoltzTraP2 26.3.1", "known_error": "In our tests against HSE06 with spin–orbit coupling, r²SCAN's mean masses were 8% off for the electrons of 12 semiconductors and 13% off for the holes of nine, which were mostly too light."}, "notes": ["A carrier's mass is the harmonic mean over directions.", "The distance to the next band is the least at one k-point, among the states within 0.1 eV of the edge.", "Spin–orbit coupling on its heavy atoms can change the masses markedly.", "Values are capped at 50 mₑ. A heavier mass is only rough, and the interpolation's noise can make it far too light.", "The remaining notes are on the crystal's structure and ground state.", "The gap in r²SCAN+rVV10 is typically 20 to 30% too narrow, by our tests.", "With spin–orbit coupling a gap in r²SCAN+rVV10 is usually too narrow, so it needn't be nearer the real one than the gap without."], "structure": {"origin_choice": 2, "cell": {"a": 4.102, "c": 16.128}, "sites": [["Sr", "2c", 0.25, 0.25, 0.0837], ["Sr", "2c", 0.25, 0.25, 0.3006], ["Sc", "2c", 0.25, 0.25, 0.8141], ["O", "2c", 0.25, 0.25, 0.9358], ["O", "4f", 0.75, 0.25, 0.205], ["I", "2c", 0.25, 0.25, 0.5964]], "relaxed_in": "r²SCAN+rVV10", "starting_structure": "a guess, made by putting other elements into another crystal's structure, and relaxing or resizing it with learned potentials"}, "values": {"electron_mass_mₑ": 0.65, "electron_masses_by_direction_mₑ": {"in the ab plane": 0.47, "along c": 3.3}, "electron_density_of_states_mass_mₑ": 0.7, "effective_density_of_conduction_states_at_300_K_per_cm3": 1.5e+19, "conduction_bottom_at": "Γ", "distance_to_the_next_conduction_band_eV": 0.11, "hole_mass_mₑ": 1.1, "hole_masses_by_direction_mₑ": {"in the ab plane": 0.76, "along c": "over 50"}, "hole_density_of_states_mass_mₑ": 5.2, "effective_density_of_valence_states_at_300_K_per_cm3": 3e+20, "valence_top_at": "Z", "distance_to_the_next_valence_band_eV": 0.0}, "ground_state": {"method": "r²SCAN+rVV10", "program": "dft", "energy_above_hull_meV_per_atom": 0, "magnetic_order": "none"}, "notes_on_the_results": {"notes": ["The valence band comes within 0.02 eV of its top at Γ too.", "Holes, whose edge lies at Z: 0.76 mₑ in the ab plane and over 4700 along c, with a harmonic mean of 1.14. Their band comes within 0.02 eV of that edge at Γ, where the gap counts as direct. Their density-of-states mass, with all bands and valleys, is 5.17 mₑ. Two bands meet at the edge, to within 5 meV."]}, "run_times": {"this_property": ["r²SCAN+rVV10 single point with band energies, 2 runs (14 atoms, 32 k-points): 8 s (bands at 1 k-point) and 11 s (bands at 30 k-points) on 4 vCPUs (AMD EPYC).", "r²SCAN+rVV10 single point with band energies, 5 runs (14 atoms, 32 k-points): from 7 s (bands at 114 k-points) to 18 s (bands at 249 k-points) on 16 vCPUs, summing to 65 s.", "BoltzTraP2, band interpolation and Boltzmann transport (14 atoms, 9 bands, 616 irreducible k-points): 13 s on 4 vCPUs (AMD EPYC).", "Together these used 19 vCPU-minutes."]}}